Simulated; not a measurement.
{"material": "amorphous As₄₁Ge₁₀Se₄₉", "family": "chalcogenide glasses", "design": {"Ge": 10, "As": 41, "Sb": 0, "Si": 0, "Ga": 0, "chalcogens": {"Se": 100}}, "nominal_atomic_percent": {"As": 41, "Ge": 10, "Se": 49.0}, "method": "One small cell of this glass, which a learned potential quenched from the melt. r²SCAN-D3 in the DFT code relaxed the atoms without spin, in a cell whose volume the potential had set, and HSE06 was run on the result. A gap lies between a cell's highest filled and lowest empty levels at Γ. The gap without tail states leaves about four orbitals per hundred atoms out of each band. The formation energy is from the elements' crystals, with no correction. The quench is many orders of magnitude faster than any real melt's, and the glass has no hydrogen or pores, so a deposited film may be denser or lighter. This composition may crystallise or unmix when it is really melted. In tests r²SCAN-D3 lowered the potential's resting cells by 20 to 75 meV/atom, so the potential's structures are approximate.", "check_against_measurements": "None of these values has been checked against measurements.", "atoms_in_the_cell": {"As": 34, "Ge": 8, "Se": 40}, "shows_crystalline_order": false, "formation_energy_ev_per_atom": -0.042, "r2scan_gap_ev": 0.273, "r2scan_gap_without_tail_states_ev": 1.59, "hse06_gap_ev": 0.427, "hse06_gap_without_tail_states_ev": 2.06, "relaxation": {"converged": true, "steps": 9, "energy_change_ev": -1.085, "largest_force_left_ev_per_angstrom": 0.055}, "structure_from_the_learned_potential": {"cubic_cell_side_angstrom": 13.5, "positions_angstrom": {"As": [[5.004, 10.634, 8.35], [11.552, 1.417, 7.107], [7.083, 4.972, 1.536], [4.504, 7.208, 6.764], [8.996, 2.273, 4.805], [10.822, 0.298, 10.455], [3.6, 12.863, 7.538], [1.867, 11.492, 4.431], [0.279, 2.253, 7.881], [4.605, 9.634, 6.113], [11.262, 8.945, 7.444], [13.473, 4.351, 6.602], [3.585, 10.061, 1.486], [6.976, 4.918, 6.779], [8.179, 8.239, 5.435], [5.025, 1.898, 9.177], [9.454, 5.403, 6.536], [2.006, 4.684, 5.113], [9.222, 12.281, 11.73], [0.124, 7.695, 5.45], [0.671, 4.164, 1.277], [10.407, 3.517, 8.061], [3.617, 1.965, 0.953], [12.072, 6.199, 9.407], [3.625, 2.975, 5.938], [1.294, 9.066, 1.984], [6.377, 6.79, 8.364], [7.035, 13.178, 3.154], [9.029, 11.066, 1.415], [1.873, 1.302, 12.76], [8.156, 1.818, 2.484], [10.378, 9.496, 5.204], [13.061, 7.49, 12.623], [2.949, 4.226, 0.188]], "Ge": [[10.47, 10.957, 8.597], [10.134, 5.024, 12.456], [8.832, 0.296, 9.005], [9.94, 7.751, 0.44], [5.057, 6.902, 12.652], [3.635, 9.438, 11.539], [6.684, 3.694, 12.937], [2.019, 1.16, 6.514]], "Se": [[6.213, 3.192, 2.91], [2.104, 8.13, 4.056], [9.047, 12.276, 7.209], [3.658, 12.002, 2.88], [12.198, 4.639, 11.286], [5.724, 5.074, 11.27], [5.606, 0.667, 7.181], [6.652, 10.074, 4.957], [1.422, 3.194, 3.345], [12.854, 8.282, 10.418], [5.75, 6.13, 5.011], [8.386, 8.765, 1.931], [8.274, 2.485, 8.27], [10.65, 5.604, 1.212], [2.922, 11.212, 12.967], [11.634, 7.81, 4.042], [3.251, 0.315, 9.71], [11.797, 9.215, 0.197], [0.915, 0.201, 4.667], [3.713, 3.749, 8.212], [0.736, 5.724, 8.427], [5.237, 6.492, 1.499], [5.478, 1.618, 12.975], [9.269, 10.2, 10.522], [9.172, 12.145, 3.572], [2.985, 9.776, 9.26], [6.845, 12.03, 1.038], [2.72, 7.354, 12.267], [9.599, 4.558, 4.324], [8.047, 8.428, 7.836], [9.048, 7.033, 11.834], [8.881, 3.01, 12.232], [11.332, 1.615, 4.736], [13.451, 9.703, 6.782], [7.233, 13.172, 10.636], [13.467, 1.972, 0.58], [5.954, 8.964, 11.851], [0.192, 11.023, 2.783], [2.214, 3.368, 11.576], [12.291, 12.214, 9.433]]}}, "structure_relaxed_by_dft": {"cubic_cell_side_angstrom": 13.5, "positions_angstrom": {"As": [[4.815, 10.673, 8.22], [11.269, 1.604, 7.027], [7.208, 4.813, 1.56], [4.331, 7.276, 6.781], [8.847, 2.41, 4.74], [11.052, 0.369, 10.467], [3.555, 12.841, 7.645], [1.728, 11.436, 4.312], [13.487, 2.355, 7.858], [4.469, 9.618, 5.959], [11.312, 8.891, 7.42], [13.381, 4.381, 6.51], [3.532, 10.06, 1.441], [6.766, 5.013, 7.008], [8.129, 8.288, 5.606], [4.767, 1.893, 9.411], [9.209, 5.496, 6.588], [2.048, 4.558, 5.202], [9.621, 12.262, 11.844], [0.015, 7.578, 5.307], [0.945, 4.326, 1.334], [10.083, 3.638, 8.084], [3.668, 1.895, 0.865], [12.021, 6.194, 9.445], [3.504, 2.752, 5.967], [1.199, 9.105, 1.808], [6.157, 6.965, 8.471], [7.073, 13.172, 3.216], [9.055, 11.0, 1.446], [1.844, 1.386, 12.652], [8.064, 1.83, 2.442], [10.303, 9.585, 5.268], [13.374, 7.809, 12.615], [3.17, 4.235, 0.137]], "Ge": [[10.685, 10.943, 8.63], [10.336, 4.973, 12.461], [8.962, 0.334, 9.134], [10.136, 7.76, 0.478], [5.285, 6.867, 12.524], [3.748, 9.411, 11.53], [6.845, 3.614, 12.894], [1.701, 1.082, 6.531]], "Se": [[6.054, 3.129, 2.864], [1.914, 7.931, 3.826], [9.04, 12.163, 7.423], [3.52, 12.053, 2.771], [12.351, 4.604, 11.234], [6.045, 5.058, 11.173], [5.588, 0.651, 7.46], [6.531, 9.957, 4.796], [1.505, 3.107, 3.362], [13.149, 8.216, 10.331], [5.599, 6.032, 5.133], [8.451, 8.697, 1.926], [8.005, 2.372, 8.38], [10.871, 5.602, 1.206], [2.976, 11.21, 12.864], [11.429, 7.814, 4.048], [3.122, 0.099, 9.863], [11.818, 9.357, 0.11], [0.557, 13.48, 4.788], [3.464, 3.583, 8.23], [0.608, 5.826, 8.296], [5.612, 6.554, 1.383], [5.585, 1.544, 12.922], [9.809, 10.195, 10.692], [9.267, 12.207, 3.544], [2.98, 9.524, 9.245], [6.842, 11.95, 1.14], [2.921, 7.346, 12.431], [9.243, 4.746, 4.33], [7.767, 8.67, 7.972], [9.195, 6.968, 11.884], [9.077, 2.954, 12.223], [11.185, 1.785, 4.641], [13.476, 9.615, 6.62], [7.569, 13.157, 10.931], [0.047, 2.261, 0.496], [6.088, 9.004, 11.743], [0.038, 10.971, 2.69], [2.406, 3.421, 11.501], [12.457, 12.408, 9.268]]}}, "run_times": ["a learned potential's quench at 0.5 K/ps in LAMMPS, 4 melts to a run, 4 runs (400 atoms): 5,390 to 6,005 s each on 4 vCPUs (AMD EPYC).", "a learned potential's quench of 6 small cells in LAMMPS (78 atoms): 207 s on 4 vCPUs (AMD EPYC).", "r²SCAN-D3 relaxation, 6 runs (78 to 82 atoms): 76 to 284 s each on 16 vCPUs (AMD EPYC).", "r²SCAN-D3 single point, 6 runs (78 to 82 atoms): 10 to 14 s each on 16 vCPUs (AMD EPYC, Intel Xeon).", "HSE06 single point, 6 runs (78 to 82 atoms): 26 to 61 s each on 16 vCPUs (AMD EPYC, Intel Xeon)."]}